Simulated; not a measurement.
{"formula": "Sc10Ga3Ge3", "space_group": "P-62m", "property": "orbital make-up of the electronic states", "method": {"name": "r²SCAN, with Löwdin's projections of the states", "program": "our DFT code", "known_error": "In our tests on 61 crystals, our DFT code and VASP agreed within 0.05 eV on a centre and 1 point on a share nine times in ten, but another choice of orbitals often changes a share by 10 to 60% of itself, and typically moves a centre by 0.1 eV, or by 0.3 for an early metal's d and 0.7 for a metal's p."}, "notes": ["Our DFT code projects the states on free atoms' orbitals, made orthogonal by Löwdin's method, and our own script averages over energy, so counts and shares are approximate.", "A shell's centre is the mean energy of the middle 80% of its filled states, over all its element's atoms, and its marks are the means around their 10% and 90% points. Its count includes its share of the bonds, so a formally empty shell has one too.", "Energies are from the Fermi level, and states are counted down to −17 eV. A shell may have gaps between its marks, so its centre is a mean and needn't be a level. Weight in a distant band can pull a mark far out, and the centre too.", "Densities of states are of both spins, and are converged to about 5%, except beside narrow peaks and in dips. Those at the Fermi level are averaged over about 0.1 eV, so beside a steep edge they take in its tail.", "The rest of the states lies in shells that aren't named, such as most elements' outer s, or in no orbital, as between the atoms. Most metals' empty p shells aren't projected on, so their neighbours' counts and shares take in part of that weight.", "The d shell of Sc is wide enough to take in part of the neighbours' states, so its weight in the filled states and at the Fermi level can be too high."], "caution": "The crystal's structure or ground state is in some doubt; see the notes after the results.", "structure": {"cell": {"a": 7.966, "c": 5.992}, "sites": [["Sc", "3f", 0.2419, 0, 0], ["Sc", "3g", 0.7582, 0, 0.5], ["Sc", "4h", "1/3", "2/3", 0.2465], ["Ga", "3f", 0.6034, 0, 0], ["Ge", "3g", 0.3956, 0, 0.5]], "relaxed_in": "r²SCAN", "starting_structure": "a guess, made by putting other elements into another crystal's structure, and relaxing or resizing it with learned potentials"}, "values": {"filled_shells": {"Sc 3d": {"electrons_per_atom": 1.8, "centre_eV": -1.38, "lower_mark_eV": -4.8, "upper_mark_eV": -0.3}, "Ga 4s": {"electrons_per_atom": 1.3, "centre_eV": -6.15, "lower_mark_eV": -7.1, "upper_mark_eV": -3.7}, "Ga 4p": {"electrons_per_atom": 2.8, "centre_eV": -1.57, "lower_mark_eV": -3.9, "upper_mark_eV": -0.4}, "Ge 4s": {"electrons_per_atom": 1.4, "centre_eV": -8.57, "lower_mark_eV": -9.2, "upper_mark_eV": -5.9}, "Ge 4p": {"electrons_per_atom": 3.4, "centre_eV": -2.33, "lower_mark_eV": -4.0, "upper_mark_eV": -0.9}}, "states_at_the_fermi_level_per_eV_per_atom": 0.48, "mean_states_per_eV_per_atom_in_ranges_from_the_fermi_level": {"−1.5 to 0 eV": 0.81, "−0.3 to 0 eV": 0.58, "0 to 0.3 eV": 0.58, "0 to 1.5 eV": 0.84}, "shares_at_the_fermi_level_percent": {"Sc 3d": 80, "Ga 4p": 9, "Ge 4p": 4, "the rest": 7}, "states_at_the_fermi_level_per_eV_per_atom_of_its_element": {"Sc 3d": 0.61, "Ga 4s": 0.004, "Ga 4p": 0.24, "Ge 4s": 0.003, "Ge 4p": 0.09}}, "ground_state": {"method": "r²SCAN", "program": "our DFT code", "energy_above_hull_meV_per_atom": 0, "magnetic_order": "ferromagnetic", "kind_of_order_is_decided_in_this_method": false}, "notes_on_the_results": {"notes": ["Within 1.5 eV of the Fermi level the density of states, per eV and atom and averaged over about 0.1 eV, is highest (1.31) at −0.55 eV. It stays above half of that from −1.13 to −0.23 eV. Within 1.5 eV of the Fermi level it is lowest (0.47) at −0.05 eV.", "The remaining notes are on the crystal's structure and ground state.", "The magnetic order is undecided, since the lowest states are too close to rank with confidence. DFT often gives a metal weak moments that the real one lacks, so this one's may not be real."]}, "run_times": {"this_property": ["Our DFT code, r²SCAN single point with density of states (16 atoms, 150 k-points, 1,100-point k-mesh for the density of states, spin-polarised): 1.9 min on 16 vCPUs (AMD EPYC)."]}}